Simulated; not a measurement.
{"series": "Pairs of Si on a site of As with a defect between the sites in zinc-blende GaAs, at the charge 0", "what_changes": "the partner", "about": "These values are gathered from the members' own records, and the series may have further members that aren't given here. A pair of members is compared in the methods that have both. The methods disagree on it if two put it in opposite orders, each by more than any stated margin, and it's otherwise too close to tell if one is within that margin. Signs are counted likewise. A percentage is null where the mean size is within the margin. Agreement between methods doesn't show that they're right.", "quantities": [{"quantity": "the relaxation volume, in Å³", "methods_and_checks": ["Plane-wave PAW DFT, from supercells' stresses, with each method on its own lattice. Against measurements, and as a share of their mean size, HSE06 missed the volumes of 12 dopants in Si, Ge, GaAs and diamond by 20% on average, the pressure shifts of 16 levels in Si, Ge, GaAs and InP by 19%, and the traceless dipoles of 6 defects in Si and diamond by 26%, with every clear sign right. Most of those levels' shifts are largely the band's own. No other host was checked, and so no oxide or nitride."], "members": [{"member": "an interstitial H", "HSE06": 9.3, "DD-r²SCAN": 9.0, "r²SCAN": 9.0}, {"member": "an interstitial Li", "HSE06": 6.2, "DD-r²SCAN": 6.4, "r²SCAN": 6.3}], "agreement": {"margin": 0.7, "all methods": {"on_each_member's_sign": {"agree": 2, "disagree": 0}, "on_each_pair's_order": {"agree": 1, "disagree": 0}}, "DD-r²SCAN against HSE06": {"on_each_member's_sign": {"agree": 2, "disagree": 0}, "on_each_pair's_order": {"agree": 1, "disagree": 0}, "mean_difference": -0.05, "mean_absolute_difference_as_percent_of_the_mean_size": 3.2, "mean_absolute_difference_in_changes_between_members_as_percent_of_their_mean_size": 16.1}, "r²SCAN against HSE06": {"on_each_member's_sign": {"agree": 2, "disagree": 0}, "on_each_pair's_order": {"agree": 1, "disagree": 0}, "mean_difference": -0.1, "mean_absolute_difference_as_percent_of_the_mean_size": 2.6, "mean_absolute_difference_in_changes_between_members_as_percent_of_their_mean_size": 12.9}}}]}